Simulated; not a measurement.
{"formula": "Nb2MoSb", "space_group": "Ama2", "property": "Bader charges", "method": {"name": "r²SCAN, with Bader's analysis of the density", "program": "our DFT code", "known_error": "In our tests on over 100 crystals, our DFT code's and VASP's mean charges of an element differed by 0.01 e in the median, and by about 0.3 e at most, in perchlorates, where our DFT code's match a calculation with all the electrons."}, "notes": ["Sites are numbered by element in the order of the structure's list, and are given only where an element's atoms differ by 0.05 e or more.", "A Bader charge is not an oxidation state: in a salt it's usually smaller, and in an alloy it also counts how the atoms share the space.", "Our own script averages the atoms' charges, and gives any maximum of the density on a bond between two like atoms of a non-metal or metalloid to those atoms.", "Electrons between the atoms, as in an electride, count as an atom's unless the density has a maximum there.", "The values leave out spin–orbit coupling."], "structure": {"cell": {"a": 5.213, "b": 7.368, "c": 7.358}, "sites": [["Nb", "4a", 0, 0, 0], ["Nb", "4b", 0.25, 0.1238, 0.3758], ["Mo", "4b", 0.25, 0.3748, 0.1248], ["Sb", "4b", 0.25, 0.2483, 0.7497]], "relaxed_in": "r²SCAN", "starting_structure": "a guess, made by putting other elements into another crystal's structure, and relaxing or resizing it with learned potentials"}, "values": {"mean_charges_e": {"Nb": 0.57, "Mo": -0.19, "Sb": -0.95}, "charges_of_unlike_sites_e": {"Nb1": 0.51, "Nb2": 0.62}, "mean_basin_volumes_Å3": {"Nb": 15.6, "Mo": 17.7, "Sb": 21.7}}, "ground_state": {"method": "r²SCAN", "program": "our DFT code", "energy_above_hull_meV_per_atom": 14, "magnetic_order": "none"}, "run_times": {"this_property": ["Our DFT code, r²SCAN single point with Bader charges (8 atoms, 600 k-points): 31 s on 4 vCPUs (AMD EPYC)."]}}